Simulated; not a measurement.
{"formula": "Ca3P4", "space_group": "Fdd2", "property": "elastic stiffness", "method": {"name": "r²SCAN, from the stresses under strains of about 1% with the atoms relaxed, at 0 K", "program": "dft", "known_error": "In our tests of r²SCAN on semiconductors and insulators without moments, the bulk modulus was typically 6% from the measured one (167 crystals), and the shear modulus 4%, mostly too high (57)."}, "notes": ["The constants are the independent ones, in Voigt's notation, with x along a and y in the plane of a and b.", "The first three moduli are a polycrystal's, as Hill's means of Reuss's and Voigt's bounds, and they give the sound speeds and the Debye temperature. The hydrostatic bulk modulus is a single crystal's, in the limit of zero pressure. The minimum conductivity is Cahill's estimate of what vibrations alone would carry in the same solid fully disordered, at high temperature, and isn't the crystal's.", "An elastically stable crystal can still have unstable vibrations."], "structure": {"cell": {"a": 13.7, "b": 16.463, "c": 5.55}, "sites": [["Ca", "8a", 0, 0, 0], ["Ca", "16b", 0, 0.168, 0.481], ["P", "16b", 0.0833, 0.4991, -0.0003], ["P", "16b", 0.088, 0.3283, 0.4908]], "relaxed_in": "r²SCAN", "starting_structure": "a guess, made by putting other elements into another crystal's structure, and relaxing or resizing it with learned potentials"}, "values": {"bulk_modulus_GPa": 53.4, "shear_modulus_GPa": 35.2, "young_modulus_GPa": 86.5, "poisson_ratio": 0.23, "elastically_stable": true, "elastic_constants_GPa": {"C11": 101, "C12": 30.4, "C13": 25.0, "C22": 99.9, "C23": 34.2, "C33": 99.7, "C44": 38.3, "C55": 31.2, "C66": 36.5}, "density_g_per_cm3": 2.59, "hydrostatic_bulk_modulus_GPa": 53.4, "bulk_modulus_bounds_GPa": [53.4, 53.4], "shear_modulus_bounds_GPa": [35.0, 35.3], "universal_anisotropy_index": 0.04, "bulk_over_shear_modulus": 1.52, "young_moduli_along_x_y_z_GPa": [89.7, 83.2, 85.7], "linear_compressibilities_along_x_y_z_per_TPa": [6.54, 5.83, 6.39], "longitudinal_sound_speed_km_per_s": 6.22, "transverse_sound_speed_km_per_s": 3.68, "mean_sound_speed_km_per_s": 4.08, "debye_temperature_K": 431, "minimum_lattice_thermal_conductivity_W_per_m_K": 0.95}, "ground_state": {"method": "r²SCAN", "program": "dft", "energy_above_hull_meV_per_atom": 25, "magnetic_order": "none"}, "notes_on_the_results": {"notes": ["The remaining notes are on the crystal's structure and ground state.", "At its size, the gap in r²SCAN is typically 20 to 40% too narrow, by our tests, and can be under half the real one."]}, "run_times": {"this_property": ["r²SCAN relaxation in a fixed cell for the elastic constants, 7 runs (14 atoms, 81 k-points): from 17 s (4 steps) to 24 s (5 steps) on 16 vCPUs, summing to 2.3 min."]}}